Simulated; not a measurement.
{"formula": "Ba3YSe4", "space_group": "Cmmm", "property": "orbital make-up of the electronic states", "method": {"name": "r²SCAN+rVV10, with Löwdin's projections of the states", "program": "our DFT code", "known_error": "In our tests on 61 crystals, our DFT code and VASP agreed within 0.05 eV on a centre and 1 point on a share nine times in ten, but another choice of orbitals often changes a share by 10 to 60% of itself, and typically moves a centre by 0.1 eV, or by 0.3 for an early metal's d and 0.7 for a metal's p."}, "notes": ["Our DFT code projects the states on free atoms' orbitals, made orthogonal by Löwdin's method, and our own script averages over energy, so counts and shares are approximate.", "A shell's centre is the mean energy of the middle 80% of its filled states, over all its element's atoms, and its marks are the means around their 10% and 90% points. Its count includes its share of the bonds, so a formally empty shell has one too.", "Energies are from the Fermi level, and states are counted down to −17 eV. A shell may have gaps between its marks, so its centre is a mean and needn't be a level. Weight in a distant band can pull a mark far out, and the centre too.", "Densities of states are of both spins, and are converged to about 5%, except beside narrow peaks and in dips. Those at the Fermi level are averaged over about 0.1 eV, so beside a steep edge they take in its tail.", "The rest of the states lies in shells that aren't named, such as most elements' outer s, or in no orbital, as between the atoms. Most metals' empty p shells aren't projected on, so their neighbours' counts and shares take in part of that weight.", "The empty d shell of Ba is projected on for the shares, and not for the counts.", "The d shells of Ba and Y are wide enough to take in part of the neighbours' states, so their weight in the filled states and at the Fermi level can be too high.", "These states are calculated without spin–orbit coupling, which would split Ba 5p and Se 4p."], "values": {"filled_shells": {"Ba 5p": {"electrons_per_atom": 6.0, "centre_eV": -14.39, "lower_mark_eV": -15.3, "upper_mark_eV": -13.1}, "Y 4d": {"electrons_per_atom": 1.9, "centre_eV": null, "lower_mark_eV": null, "upper_mark_eV": -0.3}, "Se 4p": {"electrons_per_atom": 5.2, "centre_eV": -3.88, "lower_mark_eV": -4.9, "upper_mark_eV": -3.1}}, "states_at_the_fermi_level_per_eV_per_atom": 0.26, "mean_states_per_eV_per_atom_in_ranges_from_the_fermi_level": {"−1.5 to 0 eV": 0.083, "−0.3 to 0 eV": 0.24, "0 to 0.3 eV": 0.35, "0 to 1.5 eV": 0.57}, "shares_at_the_fermi_level_percent": {"Ba 5d": 56, "Y 4d": 32, "Se 4p": 6, "the rest": 5}, "states_at_the_fermi_level_per_eV_per_atom_of_its_element": {"Ba 5d": 0.4, "Y 4d": 0.68, "Se 4p": 0.033}}, "structure": {"cell": {"a": 9.08, "b": 12.712, "c": 4.453}, "sites": [["Ba", "2a", 0, 0, 0], ["Ba", "4f", 0.25, 0.25, 0.5], ["Y", "2b", 0.5, 0, 0], ["Se", "4h", 0.2783, 0, 0.5], ["Se", "4i", 0, 0.2678, 0]], "relaxed_in": "r²SCAN+rVV10", "starting_structure": "a guess, made by putting other elements into a known structure and scaling its cell"}, "ground_state": {"method": "r²SCAN+rVV10", "program": "our DFT code", "energy_above_hull_meV_per_atom": 47, "magnetic_order": "none"}, "notes_on_the_results": {"notes": ["Part of Y 4d lies far down, among the s bands, which pull its lower mark down to −11.3 eV, and can pull its centre too, which comes out at −3.96 eV, so neither is given as a value.", "Within 1.5 eV of the Fermi level the density of states, per eV and atom and averaged over about 0.1 eV, is highest (0.87) at +1.40 eV. Unaveraged, it is under 0.002, as in a gap or a very light band, from about −2.64 to −0.79 eV."]}, "run_times": {"this_property": ["Our DFT code, r²SCAN+rVV10 single point with density of states, 2 runs (8 atoms, 200 k-points, 1,215-point k-mesh for the density of states): 23 to 29 s each on 16 vCPUs (AMD EPYC).", "Of these, the runs added for the analysis of the shells (methods run: r²SCAN+rVV10) used 7.7 vCPU-minutes.", "Of these, the runs added for the analysis of the Fermi level (methods run: r²SCAN+rVV10) used 6.1 vCPU-minutes.", "A calculation may also rest on runs that weren't added for it."]}}